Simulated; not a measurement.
{"material": "I4/mmm Gd₂BiO₂(001) on Cmc2₁ Bi₂SiO₅(100)", "family": "metals on semiconductors and insulators", "design": {"substrate": "Bi2SiO5", "film": "Gd2BiO2", "fit": 1}, "method": "One abrupt interface between two stoichiometric slabs in vacuum, at 0 K, with the film strained to the substrate. Indices are on the axes of each space group's standard setting. Each crystal was relaxed beforehand in r²SCAN+rVV10 in VASP. The learned potential PET-MAD ranked its faces and endings, and with D3 chose the arrangement, and but for magnetic metals and some other magnets set the film's thinning and inner displacements and each slab's far face, which DFT holds as they are. r²SCAN+rVV10 in our DFT code (PAW, 480 eV, dipole correction) relaxed up to 6 Å on each side of the interface, and the same atoms of each slab alone, for up to three pairs of endings. The values are those of the pair with the highest work of separation less the cost of its two cuts, which is the potential's less what the bare slabs gain in DFT. Band edges are those of the unstrained bulk crystals in HSE06, plus any spin–orbit shift, lined up by the atoms' potentials in each slab's middle, and followed to the interface along any field there. The spin–orbit shifts of Bi₂SiO₅ are HSE06's own, on that build. They're how far the whole zone's edges move, against the mean potential, when the coupling is turned on.", "check_against_measurements": {"summary": "The barriers were compared with published measurements on 249 pairs, whatever face was measured and with a pair's two barriers related by its measured gap, and were 0.45 eV off for electrons and 0.53 for holes (root mean square), with the largest misses on wide gaps. Their differences between two substrates under one metal beat predicting none, though for electrons only narrowly without the gaps of over 5 eV, but those between two metals on one substrate didn't: they were 0.44 eV off against 0.38, though 70% of those measured at 0.2 eV or more had the right sign. The works were compared with those of 62 pairs, mostly from liquid drops on ceramics or glass and then raised by 28% (the median by which the solid metals' calculated surface energies exceed their liquids' measured surface tensions), and were 0.76 J/m² too high on average, most of all on nitrides, SiC and diamond, and their differences were worse than predicting none (1.04 against 0.54 J/m²). The dipole is unchecked. Where two metals' barriers were calculated to differ by 0.65 eV or more, the measured difference was typically a third of that, so a ranking of metals is the calculation's, and may not hold in real contacts. The 25 electron barriers that were calculated at 0.6 eV or less, with 1.5 eV or more for holes, were 0.5 eV too low on average. About a fifth of the library was added after this comparison: most of its magnets, ordered alloys and semimetals, every crystal of over 24 atoms, and those with Pr, Nd or a noble gas. Eleven electron barriers with those metals, seven of them Cr's, were then 0.77 eV off, or 0.43 without Cr on BN, which was 2.2 eV too low. Three more were stopped unfinished.", "properties": {"electron barrier": {"bar": "missed, with an error in a change of substrate of 0.63 eV, against a bar of 0.40 and 1.31 for predicting no change", "least_change_taken_as_resolved": "0.65 eV"}, "hole barrier": {"bar": "missed, with an error in a change of substrate of 0.80 eV, against a bar of 0.40 and 1.71 for predicting no change", "least_change_taken_as_resolved": "0.8 eV"}}, "failed": {"a barrier's change between two metals on one substrate": "an error of 0.44 eV, against a bar of 0.40 and 0.38 for predicting no change", "work of separation": "an error in a change of 1.04 J/m², against a bar of 0.45 and 0.54 for predicting no change"}}, "known_limit": "Against measurements of liquid metals on crystals with a gap, this method's works of separation did worse than predicting no change. They are those of ideal, clean faces, and can be many times the measured ones, above all on diamond, SiC and nitrides. Where our DFT code holds a lanthanide's 4f shell in the core, it uses pslibrary's PAW files with an added f projector. That projector was set by agreement with VASP, so a repeat in VASP isn't wholly independent. Our DFT code often warns that a k-mesh, which is shifted off Γ, lacks the crystal's symmetry. For 107 bulk crystals with that warning, the HSE06 gaps were within 0.1 eV of VASP's. Its effect on the slabs is untested.", "warnings": ["The 4f electrons of Gd are held in the core, as for a trivalent atom, by pslibrary's PAW files with an added f projector that was set by agreement with VASP.", "Nothing tests how far the two crystals would react in time, or whether this interface could be grown. Other faces, endings or oxygen contents can give very different values."], "caution": "Some of these results are doubtful; see the notes after them.", "substrate": {"formula": "Bi2SiO5", "space_group": "Cmc2_1", "lattice_lengths_A": [15.134, 5.467, 5.31], "face": "(100)", "cells_in_the_ending": 1, "outer_planes_before_relaxing": "O₂, Bi₂ at 1.3 Å, O₂ at 2.4 Å (the cut goes through a plane of O₄, and leaves it partly filled, with O₂)", "on_the_relaxed_bare_face": "each element's outermost atom lies at a depth of 0.0 Å for O, 1.0 Å for Bi and 3.5 Å for Si", "hse06_gap_eV": 3.65, "r2scan_rvv10_gap_without_spin_orbit_coupling_eV": 3.26, "spin_orbit_coupling_included": true, "bare_ionisation_energy_eV": null, "bare_electron_affinity_eV": null}, "film": {"formula": "Gd2BiO2", "space_group": "I4/mmm", "lattice_lengths_A": [3.882, 3.882, 13.511], "face": "(001)", "cells_in_the_ending": 1, "outer_planes_before_relaxing": "Gd, O₂ at 1.1 Å, Gd at 2.3 Å", "on_the_relaxed_bare_face": "each element's outermost atom lies at a depth of 0.0 Å for Gd, 1.1 Å for O and 4.4 Å for Bi", "note": "The lattice lengths are the unstrained crystal's, and the bare levels the strained film's.", "bare_work_function_eV": 4.1}, "fit": "2 cells of Gd₂BiO₂(001) on 1 of Bi₂SiO₅(100), with [110] along [001], in 29.0 Å² and 68 atoms; the film is strained by −0.4% and −3.3% in the plane and +1.1% along its normal", "values": {"electron_barrier_eV": 0.75, "hole_barrier_eV": 2.9, "work_of_separation_J_per_m2": null, "shortest_distance_across_A": 2.37, "interface_dipole_eV": null}, "standard_errors": {}, "definitions": {"electron_barrier_eV": "The substrate's conduction edge less the Fermi level.", "hole_barrier_eV": "The Fermi level less the substrate's valence edge.", "work_of_separation_J_per_m2": "The energy to part the interface into two relaxed slabs, with the film still strained.", "shortest_distance_across_A": "The shortest distance between an atom of the substrate and one of the film.", "interface_dipole_eV": "How far joining raises the film's levels against the substrate's, from where a common vacuum level puts them."}, "search": ["Bi₂SiO₅ ends, before relaxing and in one cell of its face, in O₂, Bi₂ at 1.3 Å, O₂ at 2.4 Å (the cut goes through a plane of O₄, and leaves it partly filled, with O₂)", "Gd₂BiO₂ ends, before relaxing and in one cell of its face, in Gd, O₂ at 1.1 Å, Gd at 2.3 Å", "the potential has no spin, and was given Y in place of Gd"], "other_endings": [], "bonding": "shortest distance across 2.37 Å (Gd–O, the film's atom first); contacts within 1.17 times their covalent radii and 0.7 Å of both atoms' shortest: Gd–O 13.8 per nm² at 2.37–2.45 Å", "structure": {"cell_A": [[5.31, 0.0, 0.0], [0.0, 5.467, 0.0], [0.0, 0.0, 50.4]], "symbols": "O O Bi Bi O O Si Si O O O O Bi Bi O O O O Bi Bi O O Si Si O O O O Bi Bi O O O O Bi Bi O O Si Si O O O O Bi Bi O O Bi Gd O O Gd Bi Gd O O Gd Bi Gd O O Gd Bi Gd O O Gd", "substrate_atoms": 48, "positions_from_the_learned_potential_A": [[1.68, 4.93, 7.39], [4.33, 0.54, 7.39], [5.23, 4.47, 8.38], [2.58, 1.0, 8.38], [3.15, 4.85, 9.82], [0.5, 0.62, 9.82], [0.27, 1.76, 10.94], [2.92, 3.71, 10.94], [4.14, 2.57, 10.72], [1.48, 2.9, 10.72], [0.34, 1.19, 12.44], [2.99, 4.29, 12.44], [2.68, 1.21, 13.45], [0.02, 4.26, 13.45], [4.11, 0.05, 14.74], [1.45, 5.41, 14.74], [1.45, 2.68, 14.75], [4.11, 2.79, 14.75], [0.02, 1.52, 16.03], [2.68, 3.94, 16.03], [3.05, 1.78, 17.14], [0.39, 3.68, 17.14], [0.28, 4.49, 18.53], [2.94, 0.98, 18.53], [4.18, 5.34, 18.53], [1.52, 0.13, 18.53], [0.39, 3.68, 19.92], [3.05, 1.78, 19.92], [2.68, 3.94, 21.02], [0.02, 1.52, 21.02], [4.11, 2.79, 22.3], [1.45, 2.68, 22.3], [1.45, 5.41, 22.32], [4.11, 0.05, 22.32], [0.02, 4.26, 23.6], [2.68, 1.21, 23.6], [3.21, 4.61, 24.87], [0.41, 0.89, 24.76], [0.33, 1.77, 26.09], [2.94, 3.65, 26.11], [4.14, 2.5, 26.16], [1.49, 2.93, 25.86], [0.6, 1.14, 27.54], [2.89, 4.27, 27.61], [2.67, 0.76, 28.51], [0.06, 3.88, 28.91], [4.1, 5.26, 30.03], [1.47, 5.24, 29.97], [2.76, 1.23, 43.01], [2.76, 3.96, 40.55], [4.09, 2.59, 39.4], [1.43, 2.59, 39.4], [2.76, 1.22, 38.3], [2.76, 3.96, 36.07], [2.76, 1.29, 33.79], [1.44, 2.59, 32.57], [4.1, 2.58, 32.59], [2.79, 4.08, 31.55], [0.11, 3.96, 43.01], [0.11, 1.22, 40.55], [1.44, 5.32, 39.4], [4.09, 5.32, 39.4], [0.1, 3.96, 38.3], [0.11, 1.23, 36.07], [0.12, 3.9, 33.78], [4.1, 5.33, 32.79], [1.44, 5.33, 32.75], [0.09, 1.13, 31.5]], "relaxed_positions_A": [[1.68, 4.93, 7.39], [4.33, 0.54, 7.39], [5.23, 4.47, 8.38], [2.58, 1.0, 8.38], [3.15, 4.85, 9.82], [0.5, 0.62, 9.82], [0.27, 1.76, 10.94], [2.92, 3.71, 10.94], [4.14, 2.57, 10.72], [1.48, 2.9, 10.72], [0.34, 1.19, 12.44], [2.99, 4.29, 12.44], [2.68, 1.21, 13.45], [0.02, 4.26, 13.45], [4.11, 0.05, 14.74], [1.45, 5.41, 14.74], [1.45, 2.68, 14.75], [4.11, 2.79, 14.75], [0.02, 1.52, 16.03], [2.68, 3.94, 16.03], [3.05, 1.78, 17.14], [0.39, 3.68, 17.14], [0.28, 4.49, 18.53], [2.94, 0.98, 18.53], [4.18, 5.34, 18.53], [1.52, 0.13, 18.53], [0.39, 3.68, 19.92], [3.05, 1.78, 19.92], [2.68, 3.94, 21.02], [0.02, 1.52, 21.02], [4.11, 2.79, 22.3], [1.45, 2.68, 22.3], [1.45, 5.41, 22.32], [4.11, 0.05, 22.32], [0.02, 4.26, 23.6], [2.68, 1.21, 23.6], [3.19, 4.62, 24.84], [0.4, 0.89, 24.74], [0.32, 1.77, 26.08], [2.94, 3.65, 26.09], [4.14, 2.51, 26.12], [1.51, 2.91, 25.85], [0.57, 1.1, 27.52], [2.88, 4.29, 27.59], [2.66, 0.75, 28.48], [0.06, 3.84, 28.92], [4.06, 5.25, 29.97], [1.46, 5.25, 29.93], [2.75, 1.17, 43.1], [2.75, 3.9, 40.64], [4.08, 2.53, 39.5], [1.42, 2.53, 39.5], [2.75, 1.17, 38.4], [2.75, 3.9, 36.16], [2.75, 1.22, 33.86], [1.43, 2.53, 32.61], [4.08, 2.52, 32.63], [2.77, 4.03, 31.53], [0.09, 3.91, 43.1], [0.1, 1.17, 40.64], [1.42, 5.27, 39.5], [4.08, 5.27, 39.5], [0.09, 3.9, 38.4], [0.1, 1.17, 36.16], [0.11, 3.84, 33.84], [4.08, 5.27, 32.8], [1.42, 5.27, 32.77], [0.09, 1.07, 31.5]], "largest_force_eV_per_A": 0.055}, "notes_on_the_results": {"warnings": ["Bi₂SiO₅'s bare levels, and so the dipole, are those of its partly filled plane, and may be far from a real surface's. So may the line-up, where the crystals hardly bond.", "The comparison with measurements had no search of the whole zone, and took every spin–orbit shift from r²SCAN, so it doesn't test how the edges of Bi₂SiO₅ are found here."], "why_null": "Values of bare_ionisation_energy_eV, bare_electron_affinity_eV, work_of_separation_J_per_m2 and interface_dipole_eV that aren't known to be sound are left out."}, "run_times": ["structure search with the learned potential PET-MAD and D3 (68 atoms): 146 s on 16 vCPUs (AMD EPYC).", "r²SCAN+rVV10 potentials and edges of a bulk crystal in our DFT code (16 atoms): 6 s on 16 vCPUs (AMD EPYC).", "HSE06 band edges of a bulk crystal in our DFT code (16 atoms): 21 s on 16 vCPUs (AMD EPYC).", "r²SCAN+rVV10 relaxation of a slab in our DFT code, 2 runs (20 to 68 atoms): 121 to 1,254 s each on 16 vCPUs (Intel Xeon).", "r²SCAN+rVV10 single point of a slab in our DFT code, 2 runs (20 to 68 atoms): 113 to 410 s each on 16 vCPUs (Intel Xeon).", "r²SCAN+rVV10 relaxation of a slab in our DFT code (48 atoms): 59 s on 16 vCPUs (Intel Xeon).", "r²SCAN+rVV10 single point of a slab in our DFT code (48 atoms): 59 s on 16 vCPUs (Intel Xeon).", "HSE06 band edges of Bi₂SiO₅, at listed points and over the zone, in our DFT code (16 atoms): 19 s on 16 vCPUs (AMD EPYC).", "HSE06 band edges of Bi₂SiO₅ over the zone, without and with spin–orbit coupling, each started from r²SCAN, in our DFT code (16 atoms): 125 s on 16 vCPUs (Intel Xeon)."]}